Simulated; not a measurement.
{"material": "F-43m NbRuSb(110) on Fd-3m La₂Hf₂O₇(110)", "family": "junctions of semiconductors and insulators", "design": {"substrate": "La2Hf2O7", "film": "NbRuSb", "fit": 1}, "method": "One abrupt interface between two stoichiometric slabs in vacuum, at 0 K, with the film strained to the substrate. Indices are on the axes of each space group's standard setting. Each crystal was relaxed beforehand in r²SCAN+rVV10 in VASP. The learned potential PET-MAD ranked its faces and endings, and with D3 chose the arrangement, and but for magnetic metals and some other magnets set the film's thinning and inner displacements and each slab's far face, which DFT holds as they are. r²SCAN+rVV10 in our DFT code (PAW, 480 eV, dipole correction) relaxed up to 6 Å on each side of the interface, and the same atoms of each slab alone, for up to three pairs of endings. The values are those of the pair with the highest work of separation less the cost of its two cuts, which is the potential's less what the bare slabs gain in DFT. Band edges are those of the unstrained bulk crystals in HSE06, plus any spin–orbit shift from r²SCAN in VASP, lined up by the atoms' potentials in each slab's middle, and followed to the interface along any field there.", "check_against_measurements": {"summary": "The valence offsets were compared with published measurements on 103 pairs, whatever face was measured, and the conduction offsets on 40, many of them derived from measured gaps. They were 0.91 and 0.93 eV off (root mean square). Half of the valence offsets were within 0.38 eV, but 19 missed by over 1 eV, and the worst by 3.9 eV. Sorted afterwards, those with a face that is said to be made neutral by a partly filled plane, or with a warning of a field, did no better than predicting no change, and those with a gap of over 6 eV were about 1.2 eV off. The work and the dipole are unchecked. About a fifth of the library was added after this comparison: most of its magnets, ordered alloys and semimetals, every crystal of over 24 atoms, and those with Pr, Nd or a noble gas.", "properties": {"valence offset": {"bar": "missed, with a mean error in a change of 0.92 eV, against a bar of 0.35 and 1.76 for predicting no change", "least_change_taken_as_resolved": "0.95 eV"}, "conduction offset": {"bar": "missed, with a mean error in a change of 0.70 eV, against a bar of 0.35 and 1.42 for predicting no change", "least_change_taken_as_resolved": "0.95 eV"}}}, "known_limit": "Our DFT code often warns that a k-mesh, which is shifted off Γ, lacks the crystal's symmetry. For 107 bulk crystals with that warning, the HSE06 gaps were within 0.1 eV of VASP's. Its effect on the slabs is untested.", "warnings": ["Nothing tests how far the two crystals would react in time, or whether this interface could be grown. Other faces, endings or oxygen contents can give very different values."], "caution": "Some of these results are doubtful; see the notes after them.", "substrate": {"formula": "La2Hf2O7", "space_group": "Fd-3m", "lattice_lengths_A": [10.736, 10.736, 10.736], "face": "(110)", "cells_in_the_ending": 1, "outer_planes_before_relaxing": "O₂, LaHf at 0.3 Å, O₂ at 0.7 Å, La₂Hf₂O₆ at 2.2 Å (the cut goes through a plane of O₄, and leaves it partly filled, with O₂)", "on_the_relaxed_bare_face": "each element's outermost atom lies at a depth of 0.0 Å for O, 0.2 Å for La and 0.3 Å for Hf", "hse06_gap_eV": 5.9, "r2scan_rvv10_gap_without_spin_orbit_coupling_eV": 4.76, "spin_orbit_coupling_included": true, "bare_ionisation_energy_eV": 6.66, "bare_electron_affinity_eV": 0.76}, "film": {"formula": "NbRuSb", "space_group": "F-43m", "lattice_lengths_A": [6.15, 6.15, 6.15], "face": "(110)", "cells_in_the_ending": 1, "outer_planes_before_relaxing": "NbRuSb, NbRuSb at 2.2 Å", "on_the_relaxed_bare_face": "each element's outermost atom lies at a depth of 0.0 Å for Sb, 0.3 Å for Nb and 0.4 Å for Ru", "note": "The lattice lengths are the unstrained crystal's, and the bare levels the strained film's.", "hse06_gap_eV": 0.99, "r2scan_rvv10_gap_without_spin_orbit_coupling_eV": 0.56, "spin_orbit_coupling_included": true, "bare_ionisation_energy_eV": 4.69, "bare_electron_affinity_eV": 3.69}, "fit": "3 cells of NbRuSb(110) on 1 of La₂Hf₂O₇(110), with [1-1-2] along [1-10], in 81.5 Å² and 209 atoms; the film is strained by +0.8% and +0.8% in the plane and −0.7% along its normal", "values": {"valence_offset_eV": 3.33, "conduction_offset_eV": -1.58, "work_of_separation_J_per_m2": 1.08, "shortest_distance_across_A": 1.95, "interface_dipole_eV": 1.36, "alignment": "straddling (type I), with the lower conduction edge in NbRuSb and the higher valence edge in NbRuSb"}, "standard_errors": {}, "definitions": {"valence_offset_eV": "The film's valence edge less the substrate's.", "conduction_offset_eV": "The film's conduction edge less the substrate's.", "work_of_separation_J_per_m2": "The energy to part the interface into two relaxed slabs, with the film still strained.", "shortest_distance_across_A": "The shortest distance between an atom of the substrate and one of the film.", "interface_dipole_eV": "How far joining raises the film's levels against the substrate's, from where a common vacuum level puts them."}, "search": ["the learned potential PET-MAD, with D3's dispersion, relaxed 32 placings, and has a work of separation of 1.18 J/m² for this one", "La₂Hf₂O₇ ends, before relaxing and in one cell of its face, in O₂, LaHf at 0.3 Å, O₂ at 0.7 Å, La₂Hf₂O₆ at 2.2 Å (the cut goes through a plane of O₄, and leaves it partly filled, with O₂)", "NbRuSb ends, before relaxing and in one cell of its face, in NbRuSb, NbRuSb at 2.2 Å"], "other_endings": [], "bonding": "shortest distance across 1.95 Å (Nb–O, the film's atom first); contacts within 1.17 times their covalent radii and 0.7 Å of both atoms' shortest: Nb–O 2.5 per nm² at 1.95–2.10 Å, Ru–O 1.2 per nm² at 2.22 Å, Ru–Hf 1.2 per nm² at 2.82 Å, Sb–La 2.5 per nm² at 2.99–3.95 Å, Ru–La 2.5 per nm² at 3.63–4.02 Å", "structure": {"cell_A": [[7.592, 0.0, 0.0], [0.0, 10.736, 0.0], [0.0, 0.0, 57.6]], "symbols": "O O La Hf O O La La Hf Hf O O O O O O O O O O La La Hf Hf O O O O La La Hf Hf O O O O O O O O O O La La Hf Hf O O O O La La Hf Hf O O O O O O O O O O La La Hf Hf O O O O La La Hf Hf O O O O O O O O O O La La Hf Hf O O O O La La Hf Hf O O O O O O O O La Hf O O Nb Ru Sb Nb Ru Sb Nb Ru Sb Nb Ru Sb Nb Ru Sb Nb Ru Sb Nb Ru Sb Nb Ru Sb Nb Ru Sb Nb Ru Sb Nb Ru Sb Nb Ru Sb Nb Ru Sb Nb Ru Sb Nb Ru Sb Nb Ru Sb Nb Ru Sb Nb Ru Sb Nb Ru Sb Nb Ru Sb Nb Ru Sb Nb Ru Sb Nb Ru Sb Nb Ru Sb Nb Ru Sb Nb Ru Sb Nb Ru Sb Nb Ru Sb Nb Ru Sb Nb Ru Sb Nb Ru Sb Nb Ru Sb Nb Ru Sb", "substrate_atoms": 110, "positions_from_the_learned_potential_A": [[5.9, 8.11, 7.3], [1.69, 8.11, 7.29], [3.79, 9.57, 7.5], [7.59, 9.23, 7.64], [1.48, 0.01, 7.85], [6.12, 0.01, 7.85], [1.92, 6.7, 9.27], [5.67, 6.7, 9.26], [1.8, 1.2, 9.46], [5.79, 1.2, 9.46], [3.79, 8.3, 9.32], [0.0, 5.51, 9.4], [0.0, 2.12, 9.39], [3.8, 0.72, 9.13], [0.0, 8.55, 9.45], [3.8, 5.18, 9.37], [1.58, 10.7, 10.96], [2.26, 2.7, 10.82], [5.34, 2.7, 10.82], [6.01, 10.7, 10.96], [7.59, 4.04, 11.12], [3.8, 9.26, 11.36], [7.59, 9.32, 11.35], [3.79, 4.1, 11.15], [6.01, 8.07, 11.63], [5.35, 5.36, 11.64], [2.24, 5.36, 11.64], [1.58, 8.07, 11.63], [5.69, 1.34, 13.17], [1.9, 1.34, 13.17], [5.69, 6.71, 13.17], [1.9, 6.71, 13.17], [7.59, 2.68, 13.17], [3.8, 10.74, 13.17], [3.8, 7.57, 13.17], [0.0, 5.85, 13.17], [3.8, 3.16, 13.17], [0.0, 10.26, 13.17], [5.35, 5.37, 14.72], [6.03, 8.05, 14.72], [1.56, 8.05, 14.72], [2.24, 5.37, 14.72], [3.8, 9.39, 15.06], [0.0, 4.03, 15.06], [3.8, 4.03, 15.06], [0.0, 9.39, 15.06], [2.24, 2.68, 15.4], [1.56, 10.74, 15.4], [6.03, 10.74, 15.4], [5.35, 2.68, 15.4], [1.9, 6.71, 16.96], [5.69, 6.71, 16.96], [1.9, 1.34, 16.96], [5.69, 1.34, 16.96], [3.8, 8.05, 16.96], [0.0, 5.37, 16.96], [0.0, 2.2, 16.96], [3.8, 0.48, 16.96], [0.0, 8.53, 16.96], [3.8, 4.89, 16.96], [1.56, 0.0, 18.52], [2.24, 2.68, 18.52], [5.35, 2.68, 18.52], [6.03, 0.0, 18.52], [0.0, 4.03, 18.86], [3.8, 9.39, 18.86], [0.0, 9.39, 18.86], [3.8, 4.03, 18.86], [6.03, 8.05, 19.2], [5.35, 5.37, 19.2], [2.24, 5.37, 19.2], [1.56, 8.05, 19.2], [5.67, 1.4, 20.72], [1.93, 1.42, 20.69], [5.71, 6.67, 20.74], [1.88, 6.68, 20.73], [7.59, 2.7, 20.78], [3.78, 10.73, 20.78], [3.79, 7.53, 20.74], [0.0, 5.83, 20.75], [3.77, 3.2, 20.79], [0.08, 10.3, 20.79], [5.34, 5.41, 22.35], [6.06, 8.15, 22.12], [1.59, 8.08, 22.3], [2.24, 5.39, 22.32], [3.9, 9.15, 22.51], [7.56, 4.1, 22.75], [3.79, 4.11, 22.77], [0.01, 9.34, 22.61], [2.2, 2.72, 23.06], [1.54, 10.66, 23.31], [5.97, 0.01, 22.96], [5.36, 2.74, 22.98], [1.94, 6.67, 24.59], [5.64, 6.4, 25.0], [1.78, 1.41, 24.52], [5.76, 1.33, 24.4], [3.99, 8.05, 24.53], [0.02, 5.46, 24.55], [7.54, 2.25, 24.59], [3.77, 1.06, 24.89], [7.5, 8.42, 24.5], [3.77, 5.0, 24.62], [1.36, 0.37, 26.39], [6.09, 10.65, 25.82], [3.83, 9.73, 26.15], [0.02, 9.38, 26.24], [6.06, 8.11, 26.89], [1.84, 8.38, 26.41], [6.59, 7.63, 50.01], [6.54, 4.98, 49.99], [6.62, 2.23, 50.31], [0.2, 4.09, 48.07], [2.79, 4.94, 48.01], [5.25, 5.89, 47.94], [4.02, 4.08, 45.82], [6.55, 4.97, 45.82], [1.48, 5.87, 45.87], [0.22, 4.08, 43.69], [0.22, 1.39, 43.69], [5.27, 5.88, 43.69], [4.01, 4.08, 41.53], [6.55, 4.97, 41.53], [6.53, 2.3, 41.53], [0.22, 4.08, 39.37], [0.22, 1.39, 39.37], [5.27, 5.88, 39.37], [4.01, 4.08, 37.21], [6.55, 4.97, 37.21], [6.53, 2.3, 37.21], [0.22, 4.08, 35.05], [0.22, 1.39, 35.05], [5.27, 5.88, 35.05], [4.01, 4.09, 32.92], [6.53, 4.97, 32.91], [6.54, 2.32, 32.9], [0.17, 4.09, 30.68], [0.19, 1.4, 30.72], [5.24, 5.89, 30.78], [4.05, 4.05, 28.69], [6.49, 4.98, 28.69], [6.54, 2.27, 28.41], [1.53, 0.47, 50.01], [1.48, 8.56, 49.99], [1.56, 5.81, 50.31], [2.73, 7.67, 48.07], [5.32, 8.52, 48.01], [0.19, 9.46, 47.94], [6.55, 7.65, 45.82], [1.49, 8.55, 45.82], [4.01, 9.45, 45.87], [2.75, 7.66, 43.69], [2.75, 4.97, 43.69], [0.21, 9.46, 43.69], [6.54, 7.66, 41.53], [1.49, 8.55, 41.53], [1.47, 5.88, 41.53], [2.75, 7.66, 39.37], [2.75, 4.97, 39.37], [0.21, 9.46, 39.37], [6.54, 7.66, 37.21], [1.49, 8.55, 37.21], [1.47, 5.88, 37.21], [2.75, 7.66, 35.05], [2.75, 4.97, 35.05], [0.21, 9.46, 35.05], [6.56, 7.66, 32.9], [1.49, 8.54, 32.88], [1.45, 5.85, 32.9], [2.68, 7.59, 30.77], [2.75, 4.96, 30.75], [0.24, 9.48, 30.7], [6.66, 7.54, 28.65], [1.4, 8.52, 28.53], [1.55, 5.7, 28.39], [4.06, 4.05, 50.01], [4.01, 1.4, 49.99], [4.09, 9.39, 50.31], [5.26, 0.52, 48.07], [0.26, 1.36, 48.01], [2.72, 2.31, 47.94], [1.49, 0.5, 45.82], [4.02, 1.39, 45.82], [6.54, 2.29, 45.87], [5.28, 0.5, 43.69], [5.28, 8.55, 43.69], [2.74, 2.3, 43.69], [1.48, 0.5, 41.53], [4.02, 1.39, 41.53], [4.0, 9.46, 41.53], [5.28, 0.5, 39.37], [5.28, 8.55, 39.37], [2.74, 2.3, 39.37], [1.48, 0.5, 37.21], [4.02, 1.39, 37.21], [4.0, 9.46, 37.21], [5.28, 0.5, 35.05], [5.28, 8.55, 35.05], [2.74, 2.3, 35.05], [1.47, 0.5, 32.89], [4.02, 1.4, 32.91], [4.0, 9.46, 32.9], [5.32, 0.6, 30.77], [5.34, 8.52, 30.81], [2.67, 2.31, 30.8], [1.52, 0.6, 28.46], [3.92, 1.51, 28.72], [3.8, 9.61, 29.09]], "relaxed_positions_A": [[5.9, 8.11, 7.3], [1.69, 8.11, 7.29], [3.79, 9.57, 7.5], [7.59, 9.23, 7.64], [1.48, 0.01, 7.85], [6.12, 0.01, 7.85], [1.92, 6.7, 9.27], [5.67, 6.7, 9.26], [1.8, 1.2, 9.46], [5.79, 1.2, 9.46], [3.79, 8.3, 9.32], [0.0, 5.51, 9.4], [0.0, 2.12, 9.39], [3.8, 0.72, 9.13], [0.0, 8.55, 9.45], [3.8, 5.18, 9.37], [1.58, 10.7, 10.96], [2.26, 2.7, 10.82], [5.34, 2.7, 10.82], [6.01, 10.7, 10.96], [7.59, 4.04, 11.12], [3.8, 9.26, 11.36], [7.59, 9.32, 11.35], [3.79, 4.1, 11.15], [6.01, 8.07, 11.63], [5.35, 5.36, 11.64], [2.24, 5.36, 11.64], [1.58, 8.07, 11.63], [5.69, 1.34, 13.17], [1.9, 1.34, 13.17], [5.69, 6.71, 13.17], [1.9, 6.71, 13.17], [7.59, 2.68, 13.17], [3.8, 10.74, 13.17], [3.8, 7.57, 13.17], [0.0, 5.85, 13.17], [3.8, 3.16, 13.17], [0.0, 10.26, 13.17], [5.35, 5.37, 14.72], [6.03, 8.05, 14.72], [1.56, 8.05, 14.72], [2.24, 5.37, 14.72], [3.8, 9.39, 15.06], [0.0, 4.03, 15.06], [3.8, 4.03, 15.06], [0.0, 9.39, 15.06], [2.24, 2.68, 15.4], [1.56, 10.74, 15.4], [6.03, 10.74, 15.4], [5.35, 2.68, 15.4], [1.9, 6.71, 16.96], [5.69, 6.71, 16.96], [1.9, 1.34, 16.96], [5.69, 1.34, 16.96], [3.8, 8.05, 16.96], [0.0, 5.37, 16.96], [0.0, 2.2, 16.96], [3.8, 0.48, 16.96], [0.0, 8.53, 16.96], [3.8, 4.89, 16.96], [1.56, 0.0, 18.52], [2.24, 2.68, 18.52], [5.35, 2.68, 18.52], [6.03, 0.0, 18.52], [0.0, 4.03, 18.86], [3.8, 9.39, 18.86], [0.0, 9.39, 18.86], [3.8, 4.03, 18.86], [6.03, 8.05, 19.2], [5.35, 5.37, 19.2], [2.24, 5.37, 19.2], [1.56, 8.05, 19.2], [5.66, 1.41, 20.75], [1.91, 1.4, 20.74], [5.71, 6.66, 20.75], [1.88, 6.68, 20.75], [7.59, 2.71, 20.78], [3.78, 10.73, 20.78], [3.79, 7.53, 20.73], [0.0, 5.83, 20.74], [3.77, 3.19, 20.78], [0.08, 10.29, 20.79], [5.33, 5.4, 22.33], [6.07, 8.15, 22.11], [1.58, 8.08, 22.3], [2.23, 5.39, 22.31], [3.9, 9.14, 22.52], [7.56, 4.1, 22.76], [3.79, 4.12, 22.78], [0.0, 9.34, 22.63], [2.19, 2.72, 23.05], [1.55, 10.69, 23.27], [5.97, 0.02, 22.95], [5.35, 2.74, 22.97], [1.92, 6.69, 24.63], [5.62, 6.4, 25.05], [1.77, 1.42, 24.53], [5.75, 1.33, 24.41], [3.99, 8.04, 24.52], [0.0, 5.48, 24.54], [7.53, 2.26, 24.56], [3.76, 1.04, 24.87], [7.48, 8.45, 24.52], [3.76, 5.01, 24.61], [1.36, 0.37, 26.39], [6.09, 10.65, 25.8], [3.81, 9.73, 26.14], [0.01, 9.38, 26.27], [6.01, 8.12, 26.92], [1.85, 8.39, 26.37], [6.62, 7.62, 50.05], [6.57, 4.97, 50.02], [6.65, 2.22, 50.34], [0.24, 4.08, 48.1], [2.83, 4.93, 48.05], [5.29, 5.88, 47.97], [4.06, 4.07, 45.85], [6.59, 4.96, 45.86], [1.52, 5.86, 45.9], [0.25, 4.07, 43.72], [0.26, 1.38, 43.72], [5.3, 5.87, 43.73], [4.05, 4.07, 41.56], [6.58, 4.96, 41.56], [6.57, 2.29, 41.57], [0.25, 4.07, 39.4], [0.26, 1.38, 39.41], [5.3, 5.87, 39.41], [4.05, 4.07, 37.24], [6.58, 4.96, 37.25], [6.57, 2.29, 37.25], [0.25, 4.07, 35.08], [0.26, 1.38, 35.09], [5.3, 5.87, 35.09], [4.06, 4.07, 32.94], [6.57, 4.96, 32.93], [6.59, 2.31, 32.94], [0.22, 4.09, 30.7], [0.23, 1.4, 30.75], [5.28, 5.88, 30.8], [4.05, 4.06, 28.69], [6.53, 4.98, 28.7], [6.54, 2.29, 28.5], [1.56, 0.46, 50.05], [1.51, 8.55, 50.02], [1.59, 5.8, 50.34], [2.77, 7.66, 48.1], [5.36, 8.51, 48.05], [0.23, 9.45, 47.97], [6.59, 7.64, 45.85], [1.52, 8.54, 45.86], [4.05, 9.44, 45.9], [2.78, 7.65, 43.72], [2.79, 4.96, 43.72], [0.24, 9.45, 43.73], [6.58, 7.65, 41.56], [1.52, 8.54, 41.56], [1.51, 5.87, 41.57], [2.78, 7.65, 39.4], [2.79, 4.96, 39.41], [0.24, 9.45, 39.41], [6.58, 7.65, 37.24], [1.52, 8.54, 37.25], [1.51, 5.87, 37.25], [2.78, 7.65, 35.08], [2.79, 4.96, 35.09], [0.24, 9.45, 35.09], [6.59, 7.65, 32.93], [1.51, 8.53, 32.91], [1.49, 5.84, 32.94], [2.71, 7.57, 30.77], [2.79, 4.95, 30.77], [0.26, 9.47, 30.72], [6.65, 7.54, 28.66], [1.43, 8.52, 28.55], [1.59, 5.73, 28.45], [4.09, 4.04, 50.05], [4.04, 1.39, 50.02], [4.12, 9.38, 50.34], [5.3, 0.51, 48.1], [0.3, 1.35, 48.05], [2.76, 2.3, 47.97], [1.53, 0.49, 45.85], [4.06, 1.38, 45.86], [6.58, 2.28, 45.9], [5.31, 0.49, 43.72], [5.32, 8.54, 43.72], [2.77, 2.29, 43.73], [1.52, 0.49, 41.56], [4.05, 1.38, 41.56], [4.04, 9.45, 41.57], [5.31, 0.49, 39.4], [5.32, 8.54, 39.41], [2.77, 2.29, 39.41], [1.52, 0.49, 37.24], [4.05, 1.38, 37.25], [4.04, 9.45, 37.25], [5.31, 0.49, 35.08], [5.32, 8.54, 35.09], [2.77, 2.29, 35.09], [1.51, 0.49, 32.92], [4.07, 1.4, 32.95], [4.03, 9.45, 32.94], [5.37, 0.57, 30.81], [5.35, 8.52, 30.82], [2.71, 2.3, 30.84], [1.49, 0.61, 28.47], [3.97, 1.49, 28.76], [3.79, 9.64, 29.13]], "largest_force_eV_per_A": 0.029}, "notes_on_the_results": {"warnings": ["La₂Hf₂O₇'s bare levels, and so the dipole, are those of its partly filled plane, and may be far from a real surface's. So may the line-up, where the crystals hardly bond.", "Alone, the slab of NbRuSb has states deep in its gap, as a face that isn't fully reconstructed does. Its bare levels, the dipole and the work may therefore be far from a real surface's, and so may the line-up where the crystals hardly bond."]}, "run_times": ["structure search with the learned potential PET-MAD and D3 (209 atoms): 658 s on 16 vCPUs (AMD EPYC).", "r²SCAN+rVV10 potentials and edges of a bulk crystal in our DFT code, 2 runs (3 to 22 atoms): 7 to 9 s each on 16 vCPUs (AMD EPYC, Intel Xeon).", "HSE06 band edges of a bulk crystal in our DFT code (22 atoms): 20 s on 60 vCPUs (AMD EPYC).", "HSE06 band edges of a bulk crystal in our DFT code (3 atoms): 9 s on 16 vCPUs (AMD EPYC).", "r²SCAN+rVV10 relaxation of a slab in our DFT code, 3 runs (99 to 209 atoms): 77 to 1,520 s each on 16 vCPUs (AMD EPYC, Intel Xeon).", "r²SCAN+rVV10 single point of a slab in our DFT code, 3 runs (99 to 209 atoms): 70 to 641 s each on 16 vCPUs (AMD EPYC, Intel Xeon)."]}